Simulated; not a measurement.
{"material": "Fm-3m TbAs(100) on F-43m CdTe(100)", "family": "metals on semiconductors and insulators", "design": {"substrate": "CdTe", "film": "TbAs", "fit": 1}, "method": "One abrupt interface between two stoichiometric slabs in vacuum, at 0 K, with the film strained to the substrate. Indices are on the axes of each space group's standard setting. Each crystal was relaxed beforehand in r²SCAN+rVV10 in VASP. The learned potential PET-MAD ranked its faces and endings, and with D3 chose the arrangement, and but for magnetic metals and some other magnets set the film's thinning and inner displacements and each slab's far face, which DFT holds as they are. r²SCAN+rVV10 in our DFT code (PAW, 480 eV, dipole correction) relaxed up to 6 Å on each side of the interface, and the same atoms of each slab alone, for up to three pairs of endings. The values are those of the pair with the highest work of separation less the cost of its two cuts, which is the potential's less what the bare slabs gain in DFT. Band edges are those of the unstrained bulk crystals in HSE06, plus any spin–orbit shift from r²SCAN in VASP, lined up by the atoms' potentials in each slab's middle, and followed to the interface along any field there.", "check_against_measurements": {"summary": "The barriers were compared with published measurements on 249 pairs, whatever face was measured and with a pair's two barriers related by its measured gap, and were 0.45 eV off for electrons and 0.53 for holes (root mean square), with the largest misses on wide gaps. Their differences between two substrates under one metal beat predicting none, though for electrons only narrowly without the gaps of over 5 eV, but those between two metals on one substrate didn't: they were 0.44 eV off against 0.38, though 70% of those measured at 0.2 eV or more had the right sign. The works were compared with those of 62 pairs, mostly from liquid drops on ceramics or glass and then raised by 28% (the median by which the solid metals' calculated surface energies exceed their liquids' measured surface tensions), and were 0.76 J/m² too high on average, most of all on nitrides, SiC and diamond, and their differences were worse than predicting none (1.04 against 0.54 J/m²). The dipole is unchecked. Where two metals' barriers were calculated to differ by 0.65 eV or more, the measured difference was typically a third of that, so a ranking of metals is the calculation's, and may not hold in real contacts. The 25 electron barriers that were calculated at 0.6 eV or less, with 1.5 eV or more for holes, were 0.5 eV too low on average. About a fifth of the library was added after this comparison: most of its magnets, ordered alloys and semimetals, every crystal of over 24 atoms, and those with Pr, Nd or a noble gas. Eleven electron barriers with those metals, seven of them Cr's, were then 0.77 eV off, or 0.43 without Cr on BN, which was 2.2 eV too low. Three more were stopped unfinished.", "properties": {"electron barrier": {"bar": "missed, with an error in a change of substrate of 0.63 eV, against a bar of 0.40 and 1.31 for predicting no change", "least_change_taken_as_resolved": "0.65 eV"}, "hole barrier": {"bar": "missed, with an error in a change of substrate of 0.80 eV, against a bar of 0.40 and 1.71 for predicting no change", "least_change_taken_as_resolved": "0.8 eV"}}, "failed": {"a barrier's change between two metals on one substrate": "an error of 0.44 eV, against a bar of 0.40 and 0.38 for predicting no change", "work of separation": "an error in a change of 1.04 J/m², against a bar of 0.45 and 0.54 for predicting no change"}}, "known_limit": "Against measurements of liquid metals on crystals with a gap, this method's works of separation did worse than predicting no change. They are those of ideal, clean faces, and can be many times the measured ones, above all on diamond, SiC and nitrides. Where our DFT code holds a lanthanide's 4f shell in the core, it uses pslibrary's PAW files with an added f projector. That projector was set by agreement with VASP, so a repeat in VASP isn't wholly independent. Our DFT code often warns that a k-mesh, which is shifted off Γ, lacks the crystal's symmetry. For 107 bulk crystals with that warning, the HSE06 gaps were within 0.1 eV of VASP's. Its effect on the slabs is untested.", "warnings": ["The 4f electrons of Tb are held in the core, as for a trivalent atom, by pslibrary's PAW files with an added f projector that was set by agreement with VASP.", "Nothing tests how far the two crystals would react in time, or whether this interface could be grown. Other faces, endings or oxygen contents can give very different values."], "caution": "Some of these results are doubtful; see the notes after them.", "substrate": {"formula": "CdTe", "space_group": "F-43m", "lattice_lengths_A": [6.527, 6.527, 6.527], "face": "(100)", "cells_in_the_ending": 2, "outer_planes_before_relaxing": "Cd, Te₂ at 1.6 Å", "on_the_relaxed_bare_face": "each element's outermost atom lies at a depth of 0.0 Å for Cd and 0.0 Å for Te", "hse06_gap_eV": 1.29, "r2scan_rvv10_gap_without_spin_orbit_coupling_eV": 1.17, "spin_orbit_coupling_included": true, "bare_ionisation_energy_eV": 5.28, "bare_electron_affinity_eV": 3.99}, "film": {"formula": "TbAs", "space_group": "Fm-3m", "lattice_lengths_A": [5.824, 5.824, 5.824], "face": "(100)", "cells_in_the_ending": 1, "outer_planes_before_relaxing": "TbAs, TbAs at 2.9 Å", "on_the_relaxed_bare_face": "each element's outermost atom lies at a depth of 0.0 Å for As and 0.1 Å for Tb", "note": "The lattice lengths are the unstrained crystal's, and the bare levels the strained film's.", "bare_work_function_eV": 4.0}, "fit": "5 cells of TbAs(100) on 4 of CdTe(100), with [031] along [01-1], in 85.2 Å² and 96 atoms; the film is strained by +0.2% and +0.2% in the plane and +0.2% along its normal", "values": {"electron_barrier_eV": 0.62, "hole_barrier_eV": 0.67, "work_of_separation_J_per_m2": 0.59, "shortest_distance_across_A": 2.64, "interface_dipole_eV": -0.61}, "standard_errors": {}, "definitions": {"electron_barrier_eV": "The substrate's conduction edge less the Fermi level.", "hole_barrier_eV": "The Fermi level less the substrate's valence edge.", "work_of_separation_J_per_m2": "The energy to part the interface into two relaxed slabs, with the film still strained.", "shortest_distance_across_A": "The shortest distance between an atom of the substrate and one of the film.", "interface_dipole_eV": "How far joining raises the film's levels against the substrate's, from where a common vacuum level puts them."}, "search": ["the learned potential PET-MAD, with D3's dispersion, relaxed 32 placings of 2 pairs of endings, and has a work of separation of 0.59 J/m² for this one", "CdTe(100) is made neutral by a partly filled outer plane, and ends, before relaxing and in 2 cells of its face, in Cd, Te₂ at 1.6 Å", "TbAs ends, before relaxing and in one cell of its face, in TbAs, TbAs at 2.9 Å", "the potential has no spin, and was given Y in place of Tb"], "other_endings": ["in the same DFT with CdTe ending in Te, Cd₂ at 1.6 Å, which ranks 0.46 J/m² behind: electron barrier 0.10 eV, hole barrier 1.19 eV, dipole −1.06 eV and work of separation 0.37 J/m², with a bare ionisation energy of 6.25 eV for CdTe and As–Cd nearest across (its joined cell's furthest atom, of Cd, moved 2.63 Å; less sure, for charge in r²SCAN's own bands and a rearranged joined cell)"], "bonding": "shortest distance across 2.64 Å (As–Cd, the film's atom first); contacts within 1.17 times their covalent radii and 0.7 Å of both atoms' shortest: As–Cd 2.3 per nm² at 2.64–2.71 Å, Tb–Cd 1.2 per nm² at 3.28 Å, Tb–Te 4.7 per nm² at 3.38–3.44 Å", "structure": {"cell_A": [[0.0, 9.23, 0.0], [-9.23, 0.0, 0.0], [0.0, 0.0, 44.8]], "symbols": "Cd Te Te Cd Cd Te Te Cd Cd Te Te Cd Cd Te Te Cd Cd Te Te Cd Cd Te Te Cd Cd Te Te Cd Cd Te Te Cd Cd Te Te Cd Cd Te Te Cd Cd Te Te Cd Cd Te Te Cd Cd Te Te Cd Cd Te Te Cd Tb As Tb As Tb As Tb As Tb As Tb As Tb As Tb As Tb As Tb As Tb As Tb As Tb As Tb As Tb As Tb As Tb As Tb As Tb As Tb As", "substrate_atoms": 56, "positions_from_the_learned_potential_A": [[-6.93, 2.3, 6.57], [-0.32, 2.31, 6.61], [-8.91, 6.92, 6.6], [-4.61, 4.62, 8.28], [-9.23, 4.62, 8.29], [-6.92, 4.6, 9.93], [-2.31, 4.63, 9.93], [-2.31, 6.92, 11.56], [-2.31, 2.31, 11.56], [0.0, 2.31, 13.19], [-0.0, 6.92, 13.19], [-0.0, 0.0, 14.82], [0.0, 4.62, 14.82], [-6.92, 4.62, 16.45], [-2.31, 4.62, 16.45], [-2.31, 6.92, 18.08], [-2.31, 2.31, 18.08], [-0.0, 2.31, 19.72], [-0.0, 6.92, 19.72], [-0.0, 0.0, 21.35], [0.0, 4.62, 21.35], [-6.94, 4.7, 22.98], [-2.29, 4.47, 22.96], [-6.63, 2.44, 24.66], [-7.24, 6.98, 24.71], [-8.92, 2.54, 26.34], [-0.45, 7.56, 26.24], [-0.85, 4.96, 26.99], [-2.31, 6.92, 6.57], [-4.94, 6.93, 6.61], [-4.3, 2.31, 6.6], [-9.23, 0.0, 8.28], [-4.62, 0.0, 8.29], [-2.31, 9.22, 9.93], [-6.92, 0.01, 9.93], [-6.92, 2.31, 11.56], [-6.92, 6.92, 11.56], [-4.62, 6.92, 13.19], [-4.62, 2.31, 13.19], [-4.62, 4.62, 14.82], [-4.62, 0.0, 14.82], [-2.31, 0.0, 16.45], [-6.92, 0.0, 16.45], [-6.92, 2.31, 18.08], [-6.92, 6.92, 18.08], [-4.62, 6.92, 19.72], [-4.62, 2.31, 19.72], [-4.62, 4.62, 21.35], [-4.62, 0.0, 21.35], [-2.32, 9.16, 22.94], [-6.92, 0.07, 23.07], [-2.56, 6.79, 24.48], [-1.95, 2.17, 24.61], [-4.88, 6.19, 26.14], [-4.2, 2.15, 26.28], [-4.24, 8.73, 26.92], [-4.04, 8.22, 38.09], [-6.8, 9.14, 38.23], [-6.8, 9.14, 35.3], [-4.04, 8.22, 35.27], [-4.03, 8.22, 32.39], [-3.13, 1.78, 32.37], [-6.88, 9.15, 29.64], [-4.03, 8.25, 29.52], [-0.35, 0.84, 38.09], [-3.11, 1.76, 38.23], [-3.11, 1.76, 35.3], [-0.34, 0.83, 35.27], [-0.37, 0.83, 32.41], [-8.67, 3.6, 32.41], [-3.16, 1.79, 29.45], [-0.38, 0.81, 29.58], [-2.19, 4.53, 38.09], [-4.96, 5.45, 38.23], [-4.96, 5.45, 35.3], [-2.19, 4.53, 35.27], [-2.18, 4.54, 32.35], [-1.27, 7.29, 32.38], [-5.01, 5.44, 29.39], [-2.17, 4.56, 29.37], [-7.73, 6.37, 38.09], [-1.27, 7.3, 38.23], [-1.27, 7.3, 35.3], [-7.73, 6.37, 35.27], [-7.73, 6.35, 32.37], [-6.8, 9.13, 32.43], [-1.19, 7.34, 29.48], [-7.72, 6.33, 29.48], [-5.88, 2.68, 38.09], [-8.65, 3.61, 38.23], [-8.65, 3.6, 35.3], [-5.88, 2.68, 35.27], [-5.88, 2.7, 32.39], [-4.94, 5.46, 32.34], [-8.61, 3.5, 29.55], [-5.92, 2.66, 29.54]], "relaxed_positions_A": [[-6.93, 2.3, 6.57], [-0.32, 2.31, 6.61], [-8.91, 6.92, 6.6], [-4.61, 4.62, 8.28], [-9.23, 4.62, 8.29], [-6.92, 4.6, 9.93], [-2.31, 4.63, 9.93], [-2.31, 6.92, 11.56], [-2.31, 2.31, 11.56], [0.0, 2.31, 13.19], [0.0, 6.92, 13.19], [0.0, 0.0, 14.82], [0.0, 4.62, 14.82], [-6.92, 4.62, 16.45], [-2.31, 4.62, 16.45], [-2.31, 6.92, 18.08], [-2.31, 2.31, 18.08], [0.0, 2.31, 19.72], [0.0, 6.92, 19.72], [0.0, 0.0, 21.35], [0.0, 4.62, 21.35], [-6.94, 4.69, 22.96], [-2.29, 4.49, 22.94], [-6.65, 2.43, 24.66], [-7.23, 6.97, 24.7], [-8.94, 2.52, 26.32], [-0.42, 7.54, 26.23], [-0.84, 4.95, 27.04], [-2.31, 6.92, 6.57], [-4.94, 6.93, 6.61], [-4.3, 2.31, 6.6], [-9.23, 0.0, 8.28], [-4.62, 0.0, 8.29], [-2.31, 9.22, 9.93], [-6.92, 0.01, 9.93], [-6.92, 2.31, 11.56], [-6.92, 6.92, 11.56], [-4.62, 6.92, 13.19], [-4.62, 2.31, 13.19], [-4.62, 4.62, 14.82], [-4.62, 0.0, 14.82], [-2.31, 0.0, 16.45], [-6.92, 0.0, 16.45], [-6.92, 2.31, 18.08], [-6.92, 6.92, 18.08], [-4.62, 6.92, 19.72], [-4.62, 2.31, 19.72], [-4.62, 4.62, 21.35], [-4.62, 0.0, 21.35], [-2.32, 9.18, 22.93], [-6.92, 0.06, 23.05], [-2.55, 6.81, 24.48], [-1.97, 2.19, 24.62], [-4.87, 6.19, 26.12], [-4.23, 2.16, 26.28], [-4.2, 8.73, 26.94], [-4.03, 8.23, 38.11], [-6.8, 9.15, 38.25], [-6.8, 9.15, 35.32], [-4.03, 8.23, 35.29], [-4.02, 8.22, 32.42], [-3.11, 1.79, 32.39], [-6.87, 9.15, 29.66], [-4.03, 8.25, 29.53], [-0.34, 0.84, 38.11], [-3.11, 1.77, 38.25], [-3.11, 1.76, 35.32], [-0.34, 0.84, 35.29], [-0.36, 0.84, 32.42], [-8.66, 3.6, 32.44], [-3.15, 1.78, 29.49], [-0.38, 0.81, 29.56], [-2.19, 4.54, 38.11], [-4.95, 5.46, 38.25], [-4.96, 5.46, 35.32], [-2.19, 4.53, 35.29], [-2.18, 4.54, 32.38], [-1.27, 7.29, 32.41], [-5.0, 5.45, 29.41], [-2.17, 4.55, 29.37], [-7.73, 6.38, 38.11], [-1.26, 7.3, 38.25], [-1.26, 7.3, 35.32], [-7.73, 6.38, 35.29], [-7.72, 6.36, 32.39], [-6.8, 9.14, 32.44], [-1.2, 7.34, 29.52], [-7.72, 6.34, 29.46], [-5.88, 2.69, 38.11], [-8.65, 3.61, 38.25], [-8.65, 3.61, 35.32], [-5.88, 2.69, 35.29], [-5.87, 2.7, 32.4], [-4.94, 5.46, 32.36], [-8.61, 3.51, 29.59], [-5.92, 2.66, 29.52]], "largest_force_eV_per_A": 0.062}, "notes_on_the_results": {"warnings": ["CdTe's bare levels, and so the dipole, are those of its partly filled plane, and may be far from a real surface's. So may the line-up, where the crystals hardly bond.", "TbAs has few states at its Fermi level, which its faces, strain or doping can therefore move, and it's calculated without spin–orbit coupling.", "The joined cell has rearranged, moving an atom of Cd in CdTe by 1.2 Å, and another search could end elsewhere.", "Alone, the slab of CdTe has rearranged, moving an atom of Cd by 1.5 Å. Its bare levels are that slab's, and the work is measured against it."]}, "run_times": ["structure search with the learned potential PET-MAD and D3 (96 atoms): 210 s on 16 vCPUs (AMD EPYC).", "r²SCAN+rVV10 potentials and edges of a bulk crystal in our DFT code (2 atoms): 4 s on 16 vCPUs (AMD EPYC).", "HSE06 band edges of a bulk crystal in our DFT code (2 atoms): 9 s on 16 vCPUs (AMD EPYC).", "r²SCAN+rVV10 relaxation of a slab in our DFT code, 5 runs (40 to 96 atoms): 30 to 499 s each on 16 vCPUs (AMD EPYC, Intel Xeon).", "r²SCAN+rVV10 single point of a slab in our DFT code, 2 runs (96 atoms): 292 to 385 s each on 60 vCPUs (AMD EPYC).", "r²SCAN+rVV10 single point of a slab in our DFT code, 3 runs (40 to 56 atoms): 72 to 264 s each on 16 vCPUs (AMD EPYC)."]}